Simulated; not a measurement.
{"property": "nucleation of a metal on a surface: a small cluster, flat against heaped", "metal": "Cu", "atoms": 6, "substrate": "bare rutile TiO₂(110)", "series": ["Cu clusters on bare rutile TiO₂(110), by the number of atoms", "Clusters of 6 atoms on bare rutile TiO₂(110), by the metal", "Clusters of 6 Cu atoms, by the substrate"], "slab": "The slab was cut from the bulk crystal, with 3 trilayers, of which the lowest is held. Its back has split water, which stands in for the crystal below. Its cell has 126 atoms. Binding on this face swings with the number of layers. The slab's highest filled level lies in its lower half, about 0.3 eV inside the upper half's gap.", "method": "Plane-wave PAW DFT, with a dipole correction, a 2×2 k-mesh and 0.03 eV of Gaussian smearing, from which the energies are extrapolated to none. r²SCAN+rVV10 (cutoff 570 eV) chose the structures. PBEsol (510 eV) and rev-vdW-DF2 (510 eV) relaxed those again wherever they give a value, with no wider search. All are on r²SCAN+rVV10's lattice. HSE06+D3(BJ) (510 eV) gives single points on r²SCAN+rVV10's structures. In the DFT code each final energy had a search for lower electronic states with collinear spins, which doesn't try every magnetic order. There is no spin–orbit, zero-point or thermal term, and no vibrations were calculated. The free atom is in each method's lowest state, which needn't be the real atom's.", "search": "The learned potentials PET-MAD-S v1.6.0 and PET-OMat-S v1.0.0 (with D3) and a third one relaxed 490 random, grown and altered starts, and any that split or came within 4.3 Å of its periodic image was dropped. r²SCAN+rVV10 at 450 eV on a 1×1 k-mesh shifted off Γ began to relax 21 of their low structures, and went on with 4, of which 3 had the full settings. A potential also chose some of the relaxations' steps, but every structure here ends on DFT's own forces (at most 0.06 eV/Å, or 0.08 in the other relaxed methods).", "definitions": "A cluster is heaped if an atom sits on top of others, or stands over 1.2 Å above one and clearly further from the slab, so an upright one counts. Any other is called flat, and can be tilted, puckered or even three-dimensional. Either may be a saddle. One under which a bond of the slab has parted counts apart, as reacted. Reactions, alloying and defects weren't searched for. But for their difference, the energies are of the lower of flat and heaped, and a positive binding is a gain.", "known_errors": "This method missed our own marks against measurements. In r²SCAN+rVV10, dimers' binding on metals had a median error of 47% (0.09 eV; always guessing the measured median gives 34%), too strong in 6 of 14, with the right sign in 10 of 11 changes over 0.1 eV. Lone atoms' binding, nearly all on metals, had a median error of 26% (0.53 eV; always guessing the measured median gives 15%), too strong in 21 of 26, with the right sign in 48 of 62 changes over 0.1 eV. Whether the flat cluster of six is the lower gave the observed wetting in 50 of 59 pairs, and wrongly said 'wets' in 9 and 'does not wet' in 0, while guessing that metals alone are wetted gets 50. No nitride, silica or passivated face was among these. A search of twice the effort from another seed, on 25 random pairs of this sort, ended over 0.1 eV lower for 8 of 129 structures and as much higher for 1 (by at most 1.2 eV, or 11% of that one's binding against free atoms). It found 6 forms that the first hadn't, and missed 3. With a denser mesh (and a metal one layer thicker) or a wider sheet, the binding per atom of 12 clusters of four against free atoms moved by at most 0.09 eV (2%). Heaped less flat moved by at most 0.11 eV (10% of its mean size), but for one case whose new search missed the lowest heap, by 2.0 eV.", "doubts": ["Some of these results are doubtful; see the notes after them."], "energies_eV": {"heaped less flat, for the whole cluster (positive if flat is lower)": {"r²SCAN+rVV10": -0.05, "PBEsol": -0.03, "rev-vdW-DF2": -0.18, "HSE06+D3(BJ)": -0.22}, "binding per atom, against lone adatoms": {"r²SCAN+rVV10": 0.77, "PBEsol": 0.65, "rev-vdW-DF2": 0.65, "HSE06+D3(BJ)": 0.95}, "binding of the last atom, against a lone adatom": {"r²SCAN+rVV10": 0.63, "PBEsol": 0.58, "rev-vdW-DF2": 0.58}, "energy per atom over the bulk metal": {"r²SCAN+rVV10": 1.26, "PBEsol": 1.28, "rev-vdW-DF2": 1.12}, "binding per atom, against free atoms": {"r²SCAN+rVV10": 2.87, "PBEsol": 2.8, "rev-vdW-DF2": 2.48, "HSE06+D3(BJ)": 2.4}, "binding against two clusters, of 4 and 2 atoms": {"r²SCAN+rVV10": 1.38, "PBEsol": 1.5, "rev-vdW-DF2": 1.35, "HSE06+D3(BJ)": 1.13}, "binding against two clusters, of 3 and 3 atoms": {"r²SCAN+rVV10": 1.46, "PBEsol": 1.35, "rev-vdW-DF2": 1.13}}, "agreement_on_the_sign": {"heaped less flat, for the whole cluster (positive if flat is lower)": "too close to tell, as a value is within 0.05 eV of zero", "binding per atom, against lone adatoms": "all 4 methods agree"}, "structures_in_r²SCAN+rVV10": {"surface_cell_ang": [[10.97, 0.0], [3.31, 10.46]], "flat": {"shape": "three-dimensional", "raised_atoms": 0, "distances_between_neighbours_ang": [2.33, 2.33, 2.38, 2.38, 2.39, 2.39, 2.39, 2.44, 2.44], "each_atom's_nearest_in_the_slab_ang": ["O 1.95", "O 3.14, O 3.24, Ti 3.42, Ti 3.42", "O 2.13, O 2.22", "O 2.13, O 2.22", "O 1.95", "O 1.97, O 1.97"], "heights_over_the_clean_slab's_highest_atom_but_H_ang": [0.9, 1.63, 0.85, 0.85, 0.9, 1.17], "largest_move_of_a_slab_atom_but_H_ang": 0.28, "bader_charge_e": 1.7, "atoms'_Hirshfeld_moments_muB": [0.0, 0.0, 0.0, 0.0, 0.0, 0.0], "moment_of_the_cell_muB": 1.5, "work_function_eV": 4.29, "binding_within_the_cluster_lifted_off_and_frozen_eV": 11.92, "binding_of_that_frozen_cluster_to_the_slab_eV": 5.27, "distance_to_its_periodic_image_ang": 6.5, "atoms_from_its_middle_ang": ["Cu -0.43 -2.35 -0.15", "Cu 0.16 -0.21 0.58", "Cu 1.19 1.78 -0.20", "Cu -2.06 -0.60 -0.20", "Cu 2.37 -0.30 -0.15", "Cu -1.23 1.68 0.12"], "nearest_slab_atoms_ang": ["O 3.19 -1.85 -1.01", "O 0.79 -3.60 -1.01", "O -0.42 3.11 -0.97", "O -2.84 1.33 -0.97", "O 1.90 2.47 -2.08", "O -2.93 -1.07 -2.09", "O -1.48 -3.05 -2.30", "O 3.36 0.49 -2.30", "Ti 1.40 0.57 -2.51", "Ti -0.96 -1.17 -2.51", "Ti -1.73 2.36 -2.39", "O -0.53 0.72 -2.34", "O 0.93 -1.28 -2.38", "Ti -4.14 0.62 -2.10", "Ti 0.66 4.14 -2.10", "Ti -0.25 -4.70 -2.18", "Ti 4.56 -1.18 -2.18", "Ti 2.14 -2.92 -2.17", "O -5.31 -0.27 -1.03", "O 1.86 4.98 -1.03"]}, "heaped": {"shape": "three-dimensional", "raised_atoms": 1, "distances_between_neighbours_ang": [2.32, 2.32, 2.32, 2.32, 2.34, 2.41, 2.41, 2.44, 2.65], "each_atom's_nearest_in_the_slab_ang": ["O 1.97, O 2.14", "O 1.98", "O 3.29", "O 1.97, O 2.13", "O 3.99", "O 1.98"], "heights_over_the_clean_slab's_highest_atom_but_H_ang": [0.81, 0.86, 1.75, 0.81, 2.67, 0.87], "largest_move_of_a_slab_atom_but_H_ang": 0.22, "bader_charge_e": 1.61, "atoms'_Hirshfeld_moments_muB": [0.0, 0.0, 0.0, 0.0, 0.0, 0.0], "moment_of_the_cell_muB": 1.5, "work_function_eV": 3.71, "binding_within_the_cluster_lifted_off_and_frozen_eV": 10.86, "binding_of_that_frozen_cluster_to_the_slab_eV": 6.39, "distance_to_its_periodic_image_ang": 6.6, "atoms_from_its_middle_ang": ["Cu 1.92 -0.23 -0.49", "Cu -2.44 -0.28 -0.43", "Cu -0.30 -0.21 0.46", "Cu 0.36 1.91 -0.49", "Cu 1.44 1.06 1.38", "Cu -0.99 -2.24 -0.43"], "nearest_slab_atoms_ang": ["O 2.57 -1.93 -1.25", "O -1.06 3.03 -1.25", "O 0.15 -3.64 -1.24", "O -3.43 1.24 -1.24", "O 1.22 2.41 -2.37", "O 2.66 0.43 -2.38", "O -3.58 -1.11 -2.45", "O -2.13 -3.09 -2.46", "Ti -1.65 -1.21 -2.76", "O -1.16 0.68 -2.59", "O 0.30 -1.31 -2.60", "Ti 0.72 0.53 -2.83", "Ti 0.01 4.13 -2.44", "Ti 3.94 -1.23 -2.44", "Ti -4.79 0.57 -2.39", "Ti -0.90 -4.74 -2.39", "O 1.20 4.91 -1.29", "O 5.04 -0.33 -1.29", "Ti 1.50 -2.95 -2.40", "Ti -2.35 2.32 -2.40"]}}, "states_in_HSE06+D3(BJ)": {"flat": {"moment_of_the_cell_muB": 1.5, "work_function_eV": 3.81}, "heaped": {"moment_of_the_cell_muB": 1.5, "work_function_eV": 3.2}, "clean slab": {"band_edges_from_the_vacuum_on_a_2x2_mesh_through_Gamma_eV": [-8.27, -4.88]}, "D3's_part_of_heaped_less_flat_which_can_jump_with_coordination_eV": 0.18}, "lone_adatom": {"binding_against_the_free_atom_eV": {"r²SCAN+rVV10": 2.1, "PBEsol": 2.15, "rev-vdW-DF2": 1.83, "HSE06+D3(BJ)": 1.45}, "in_r²SCAN+rVV10": {"each_atom's_nearest_in_the_slab_ang": ["O 1.83, O 1.84"], "heights_over_the_clean_slab's_highest_atom_but_H_ang": [1.09], "largest_move_of_a_slab_atom_but_H_ang": 0.32, "bader_charge_e": 0.78, "atoms'_Hirshfeld_moments_muB": [0.0], "moment_of_the_cell_muB": 0.5, "work_function_eV": 4.33}}, "free_atom's_unpaired_electrons": {"r²SCAN+rVV10": 1.0, "PBEsol": 1.0, "rev-vdW-DF2": 1.0, "HSE06+D3(BJ)": 1.0}, "bulk_metal_cohesive_energy_eV": {"r²SCAN+rVV10": 4.14, "PBEsol": 4.08, "rev-vdW-DF2": 3.6}, "clean_slab_in_r²SCAN+rVV10": {"band_edges_from_the_vacuum_on_a_2x2_mesh_through_Gamma_eV": [-7.53, -5.3]}, "other_runs": "Those of the lone adatom, the clean slab and the other references are in this pair's record of two atoms, and each smaller cluster's in its own.", "notes_on_the_results": {"doubts": ["The program questioned the state or energy of the lone adatom in HSE06+D3(BJ) (excitonic_instability), the flat cluster in HSE06+D3(BJ) (excitonic_instability) and the heaped cluster in HSE06+D3(BJ) (excitonic_instability)."]}, "run_times": ["relaxations with a learned potential, and not DFT, 5 runs (132 atoms): 2 to 42 s each on one shared H100.", "search for a cluster's structures on the learned potential PET-MAD-S v1.6.0 (132 atoms): 877 s on 8 vCPUs (AMD EPYC).", "search for a cluster's structures on the learned potential PET-OMat-S v1.0.0 (132 atoms): 766 s on 8 vCPUs (AMD EPYC).", "r²SCAN+rVV10 points of a first look at a cluster, in the DFT code, 10 runs (132 atoms): 121 to 162 s each on 8 vCPUs (AMD EPYC).", "r²SCAN+rVV10 points of a first look at a cluster (first steps chosen on PET-MAD-S v1.6.0, corrected to them), in the DFT code, 7 runs (132 atoms): 139 to 153 s each on 8 vCPUs (AMD EPYC).", "r²SCAN+rVV10 points of a first look at a cluster (first steps chosen on PET-OMat-S v1.0.0, corrected to them), in the DFT code, 4 runs (132 atoms): 153 to 173 s each on 8 vCPUs (AMD EPYC).", "r²SCAN+rVV10 points that relax a cluster (first steps chosen on PET-MAD-S v1.6.0, corrected to them), in the DFT code (132 atoms): 182 s on 8 vCPUs (AMD EPYC).", "r²SCAN+rVV10 points that relax a cluster (first steps chosen on PET-OMat-S v1.0.0, corrected to them), in the DFT code, 2 runs (132 atoms): 462 to 505 s each on 8 vCPUs (AMD EPYC).", "r²SCAN+rVV10 points that relax a cluster, in the DFT code (132 atoms): 745 s on 8 vCPUs (AMD EPYC).", "r²SCAN+rVV10 points that relax a cluster, with the search for lower states (first steps chosen on PET-MAD-S v1.6.0, corrected to them), in the DFT code (132 atoms): 1,561 s on 16 vCPUs (AMD EPYC).", "r²SCAN+rVV10 points that relax a cluster, with the search for lower states (first steps chosen on PET-OMat-S v1.0.0, corrected to them), in the DFT code (132 atoms): 644 s on 16 vCPUs (AMD EPYC).", "r²SCAN+rVV10 points that relax a cluster, with the search for lower states, in the DFT code (132 atoms): 914 s on 16 vCPUs (AMD EPYC).", "PBEsol points that relax a cluster, with the search for lower states (first steps chosen on PET-MAD-S v1.6.0, corrected to them), in the DFT code (132 atoms): 937 s on 16 vCPUs (AMD EPYC).", "rev-vdW-DF2 points that relax a cluster, with the search for lower states (first steps chosen on PET-MAD-S v1.6.0, corrected to them), in the DFT code (132 atoms): 560 s on 16 vCPUs (AMD EPYC).", "HSE06+D3(BJ) single point of a cluster on its slab, with the search for lower states, in the DFT code, 2 runs (132 atoms): 119 to 136 s each on one H200.", "r²SCAN+rVV10 single points of a cluster lifted off its slab, with the search for lower states, in the DFT code, 2 runs (6 atoms): 62 to 187 s each on 8 vCPUs (AMD EPYC).", "PBEsol points that relax a cluster, with the search for lower states (first steps chosen on PET-OMat-S v1.0.0, corrected to them), in the DFT code (132 atoms): 580 s on 16 vCPUs (AMD EPYC).", "rev-vdW-DF2 points that relax a cluster, with the search for lower states (first steps chosen on PET-OMat-S v1.0.0, corrected to them), in the DFT code (132 atoms): 584 s on 16 vCPUs (AMD EPYC)."]}